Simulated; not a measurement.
{"formula": "AlTc3O12", "space_group": "R3c", "property": "effective masses", "method": {"name": "r²SCAN without spin–orbit coupling or phonons, as the bare bands' conductivity masses, averaged over each edge's carriers at 300 K", "program": "The DFT code and BoltzTraP2 26.3.1"}, "notes": ["A carrier's mass is the harmonic mean over directions.", "The distance to the next band is the least at one k-point, among the states within 0.1 eV of the edge.", "Coordinates of k are in the reciprocal axes of the conventional cell.", "The remaining notes are on the crystal's structure and ground state.", "The gap in r²SCAN is typically 20 to 30% too narrow, by our tests."], "caution": "Some of these results are doubtful; see the notes after them.", "values": {"electron_mass_mₑ": 8.9, "electron_masses_by_direction_mₑ": {"in the ab plane": 7.7, "along c": 13}, "electron_density_of_states_mass_mₑ": 9.0, "effective_density_of_conduction_states_at_300_K_per_cm3": 6.7e+20, "conduction_bottom_at": "Γ", "distance_to_the_next_conduction_band_eV": 0.0, "hole_mass_mₑ": 9.0, "hole_masses_by_direction_mₑ": {"in the ab plane": 8.0, "along c": 12}, "hole_density_of_states_mass_mₑ": 15, "effective_density_of_valence_states_at_300_K_per_cm3": 1.4e+21, "valence_top_at": "zone-boundary point k = (0, 0.5, 1)", "distance_to_the_next_valence_band_eV": 0.0}, "structure": {"cell": {"a": 8.34, "c": 26.735}, "sites": [["Al", "6a", 0, 0, 0], ["Tc", "18b", 0.0106, 0.3055, 0.0903], ["O", "18b", 0.0744, 0.2123, 0.0403], ["O", "18b", 0.1779, 0.4215, 0.4017], ["O", "18b", 0.1898, 0.3907, 0.2931], ["O", "18b", 0.204, 0.4575, 0.1257]], "relaxed_in": "r²SCAN", "starting_structure": "a guess, made by putting other elements into another crystal's structure, and relaxing or resizing it with learned potentials"}, "ground_state": {"method": "r²SCAN", "program": "dft", "energy_above_hull_meV_per_atom": 0, "magnetic_order": "none"}, "notes_on_the_results": {"on_the_method": {"known_error": "We have no test on bands as narrow as its electrons' and holes', whose masses depend strongly on the functional, and whose real carriers often hop as small polarons."}}, "run_times": {"this_property": ["r²SCAN single point with band energies, 5 runs (32 atoms, 25 k-points): from 16 s (bands at 17 k-points) to 4.2 min (bands at 320 k-points) on 16 vCPUs (Intel Xeon), summing to 9.7 min.", "BoltzTraP2, band interpolation and Boltzmann transport (32 atoms, 24 bands, 170 irreducible k-points): 6 s on 4 vCPUs (AMD EPYC).", "Together these used 2.6 vCPU-hours."]}}